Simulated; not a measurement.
{"material": "Pm-3m Sr₃BiN(110) on Imma MgB₇(011)", "family": "junctions of semiconductors and insulators", "design": {"substrate": "MgB7", "film": "Sr3BiN", "fit": 1}, "method": "One abrupt interface between two stoichiometric slabs in vacuum, at 0 K, with the film strained to the substrate. Indices are on the axes of each space group's standard setting. Each crystal was relaxed beforehand in r²SCAN+rVV10 in VASP. The learned potential PET-MAD ranked its faces and endings, and with D3 chose the arrangement, and but for magnetic metals and some other magnets set the film's thinning and inner displacements and each slab's far face, which DFT holds as they are. r²SCAN+rVV10 in our DFT code (PAW, 480 eV, dipole correction) relaxed up to 6 Å on each side of the interface, and the same atoms of each slab alone, for up to three pairs of endings. The values are those of the pair with the highest work of separation less the cost of its two cuts, which is the potential's less what the bare slabs gain in DFT. Band edges are those of the unstrained bulk crystals in HSE06, plus any spin–orbit shift, lined up by the atoms' potentials in each slab's middle, and followed to the interface along any field there. The spin–orbit shifts of Sr₃BiN are HSE06's own, on that build. They're how far the whole zone's edges move, against the mean potential, when the coupling is turned on.", "check_against_measurements": {"summary": "The valence offsets were compared with published measurements on 103 pairs, whatever face was measured, and the conduction offsets on 40, many of them derived from measured gaps. They were 0.91 and 0.93 eV off (root mean square). Half of the valence offsets were within 0.38 eV, but 19 missed by over 1 eV, and the worst by 3.9 eV. Sorted afterwards, those with a face that is said to be made neutral by a partly filled plane, or with a warning of a field, did no better than predicting no change, and those with a gap of over 6 eV were about 1.2 eV off. The work and the dipole are unchecked. About a fifth of the library was added after this comparison: most of its magnets, ordered alloys and semimetals, every crystal of over 24 atoms, and those with Pr, Nd or a noble gas.", "properties": {"valence offset": {"bar": "missed, with a mean error in a change of 0.92 eV, against a bar of 0.35 and 1.76 for predicting no change", "least_change_taken_as_resolved": "0.95 eV"}, "conduction offset": {"bar": "missed, with a mean error in a change of 0.70 eV, against a bar of 0.35 and 1.42 for predicting no change", "least_change_taken_as_resolved": "0.95 eV"}}}, "known_limit": "Our DFT code often warns that a k-mesh, which is shifted off Γ, lacks the crystal's symmetry. For 107 bulk crystals with that warning, the HSE06 gaps were within 0.1 eV of VASP's. Its effect on the slabs is untested.", "warnings": ["Only those faces of MgB₇ that have small cells were tried, so it may have one of lower energy.", "Nothing tests how far the two crystals would react in time, or whether this interface could be grown. Other faces, endings or oxygen contents can give very different values."], "caution": "Some of these results are doubtful; see the notes after them.", "substrate": {"formula": "MgB7", "space_group": "Imma", "lattice_lengths_A": [5.954, 10.416, 8.092], "face": "(011)", "cells_in_the_ending": 1, "outer_planes_before_relaxing": "MgB₅, B₄ at 1.1 Å, B at 1.3 Å, B at 2.0 Å", "on_the_relaxed_bare_face": "each element's outermost atom lies at a depth of 0.0 Å for B and 0.2 Å for Mg", "hse06_gap_eV": 2.15, "r2scan_rvv10_gap_without_spin_orbit_coupling_eV": 1.67, "spin_orbit_coupling_included": false, "bare_ionisation_energy_eV": 5.92, "bare_electron_affinity_eV": 3.78}, "film": {"formula": "Sr3BiN", "space_group": "Pm-3m", "lattice_lengths_A": [5.209, 5.209, 5.209], "face": "(110)", "cells_in_the_ending": 1, "outer_planes_before_relaxing": "Sr, SrBiN at 1.8 Å (the cut goes through a plane of Sr₂, and leaves it partly filled, with Sr)", "on_the_relaxed_bare_face": "each element's outermost atom lies at a depth of 0.0 Å for Sr, 1.4 Å for N and 1.5 Å for Bi", "note": "The lattice lengths are the unstrained crystal's, and the bare levels the strained film's.", "hse06_gap_eV": 0.58, "r2scan_rvv10_gap_without_spin_orbit_coupling_eV": 0.55, "spin_orbit_coupling_included": true, "bare_ionisation_energy_eV": 1.79, "bare_electron_affinity_eV": 1.22}, "fit": "3 cells of Sr₃BiN(110) on 3 of MgB₇(011), with [1-10] along [1-11], in 117.8 Å² and 378 atoms; the film is strained by +4.2% and −1.8% in the plane and −0.3% along its normal", "values": {"valence_offset_eV": 0.94, "conduction_offset_eV": -0.63, "work_of_separation_J_per_m2": 1.43, "shortest_distance_across_A": 2.07, "interface_dipole_eV": -3.19, "alignment": "straddling (type I), with the lower conduction edge in Sr₃BiN and the higher valence edge in Sr₃BiN"}, "standard_errors": {}, "definitions": {"valence_offset_eV": "The film's valence edge less the substrate's.", "conduction_offset_eV": "The film's conduction edge less the substrate's.", "work_of_separation_J_per_m2": "The energy to part the interface into two relaxed slabs, with the film still strained.", "shortest_distance_across_A": "The shortest distance between an atom of the substrate and one of the film.", "interface_dipole_eV": "How far joining raises the film's levels against the substrate's, from where a common vacuum level puts them."}, "search": ["the learned potential PET-MAD, with D3's dispersion, relaxed 32 placings, and has a work of separation of 1.53 J/m² for this one", "MgB₇ ends, before relaxing and in one cell of its face, in MgB₅, B₄ at 1.1 Å, B at 1.3 Å, B at 2.0 Å", "Sr₃BiN ends, before relaxing and in one cell of its face, in Sr, SrBiN at 1.8 Å (the cut goes through a plane of Sr₂, and leaves it partly filled, with Sr)"], "other_endings": [], "bonding": "shortest distance across 2.07 Å (N–Mg, the film's atom first); contacts within 1.17 times their covalent radii and 0.7 Å of both atoms' shortest: N–Mg 0.8 per nm² at 2.07 Å, Bi–B 0.8 per nm² at 2.59 Å, Sr–B 19.5 per nm² at 2.60–3.26 Å, Bi–Mg 1.7 per nm² at 3.10–3.14 Å, Sr–Mg 0.8 per nm² at 3.26 Å", "structure": {"cell_A": [[-2.977, 6.595, 0.0], [-14.886, -6.595, 0.0], [0.0, 0.0, 53.76]], "symbols": "B B Mg B B B B B B B B B B B B Mg Mg B B B B B B B B B B B B Mg B B B B Mg B B B B B B B B B B B B Mg Mg B B B B B B B B B B B B Mg B B B B Mg B B B B B B B B B B B B Mg Mg B B B B B B B B B B B B Mg B B B B Mg B B B B B B B B B B B B Mg Mg B B B B B B B B B B B B Mg B B B B Mg B B B B B B B B B B B B Mg Mg B B B B B B B B B B B B Mg B B B B Mg B B B B B B B B B B B B Mg Mg B B B B B B B B B B B B Mg B B B B Mg B B B B B B B B B B B B Mg Mg B B B B B B B B B B B B Mg B B B B Mg B B B B B B B B B B B B Mg Mg B B B B B B B B B B B B Mg B B B B Mg B B B B B B B B B B B B Mg Mg B B B B B B B B B B B B Mg B B Sr Sr Bi N Sr Sr Sr Bi N Sr Sr Sr Bi N Sr Sr Sr Bi N Sr Sr Sr Bi N Sr Sr Sr Bi N Sr Sr Sr Bi N Sr Sr Sr Bi N Sr Sr Sr Bi N Sr Sr Sr Bi N Sr Sr Sr Bi N Sr Sr Sr Bi N Sr Sr Sr Bi N Sr Sr Sr Bi N Sr Sr Sr Bi N Sr Sr Sr Bi N Sr Sr Sr Bi N Sr Sr Sr Bi N Sr", "substrate_atoms": 288, "positions_from_the_learned_potential_A": [[-8.08, 2.18, 6.62], [-9.78, 2.18, 6.62], [-5.93, -2.18, 6.77], [-10.31, 0.4, 6.67], [-7.55, 0.41, 6.67], [-2.98, -0.61, 6.91], [-5.95, 0.29, 7.2], [-8.93, 1.0, 7.54], [-5.04, 2.99, 7.59], [-6.86, 2.99, 7.6], [-5.95, 4.53, 7.83], [-5.96, 1.72, 8.42], [-4.5, 4.09, 8.87], [-7.4, 4.1, 8.88], [-5.95, -1.73, 9.01], [-4.49, -0.09, 8.97], [-1.47, -0.09, 8.97], [-8.93, 1.47, 9.31], [-7.42, 2.37, 9.26], [-10.44, 2.37, 9.26], [-5.95, 4.81, 9.68], [-5.95, 1.98, 10.26], [-6.87, 3.52, 10.53], [-5.03, 3.52, 10.53], [-5.95, -1.04, 10.61], [-2.98, -0.21, 10.57], [-5.95, 0.64, 11.34], [-4.48, -0.43, 11.47], [-1.47, -0.43, 11.47], [-8.93, 1.88, 11.52], [-6.88, -2.19, 11.62], [-5.03, -2.19, 11.62], [-10.98, 0.48, 12.89], [-6.88, 0.48, 12.89], [-5.95, 3.01, 12.98], [-4.45, 5.32, 13.04], [-4.48, -1.27, 13.04], [-5.95, -2.34, 13.16], [-5.95, 5.15, 13.89], [-5.95, -0.66, 13.91], [-8.0, 1.35, 13.99], [-9.86, 1.35, 13.99], [-8.93, 2.88, 14.23], [-8.93, 0.07, 14.85], [-7.46, 2.5, 15.23], [-10.4, 2.5, 15.23], [-5.95, 3.37, 15.28], [-4.47, 4.93, 15.45], [-4.47, -1.67, 15.45], [-5.95, -0.11, 15.62], [-10.4, 0.77, 15.66], [-7.46, 0.77, 15.66], [-8.93, 3.19, 16.05], [-8.93, 0.38, 16.67], [-9.86, 1.92, 16.9], [-8.0, 1.92, 16.9], [-5.95, 3.92, 16.99], [-5.95, -1.89, 17.0], [-2.98, -0.99, 17.74], [-4.48, 4.53, 17.86], [-7.43, 4.53, 17.86], [-5.95, 0.25, 17.91], [-6.88, 2.78, 18.01], [-5.03, 2.78, 18.01], [-5.03, 5.45, 19.28], [-3.9, -1.15, 19.28], [-8.93, 1.38, 19.37], [-7.43, 3.69, 19.43], [-4.48, 3.69, 19.43], [-5.95, 2.62, 19.55], [-8.93, 3.47, 20.3], [-5.95, 4.31, 20.3], [-5.04, -0.27, 20.37], [-0.91, -0.28, 20.37], [-5.96, 1.27, 20.63], [-5.95, -1.55, 21.21], [-10.44, 0.88, 21.62], [-7.44, 0.87, 21.63], [-8.94, 1.77, 21.56], [-7.44, 3.35, 21.89], [-7.46, -3.23, 21.85], [-5.96, 4.93, 22.03], [-4.43, 5.75, 22.02], [-4.49, -0.85, 22.03], [-5.98, 1.54, 22.46], [-5.96, -1.28, 23.04], [-6.88, 0.26, 23.3], [-11.02, 0.3, 23.28], [-8.96, 2.22, 23.28], [-5.98, 3.06, 23.57], [-8.95, 3.82, 23.92], [-7.57, 2.8, 24.19], [-10.35, 2.82, 24.11], [-4.94, 5.1, 24.41], [-9.81, 1.11, 24.29], [-8.1, 1.08, 24.24], [-2.13, 2.18, 6.62], [-3.83, 2.18, 6.62], [-2.95, 4.42, 6.77], [-4.35, 0.4, 6.67], [-1.6, 0.41, 6.67], [-14.89, -0.61, 6.91], [-14.89, -6.31, 7.2], [-2.98, 1.0, 7.54], [-13.98, -3.61, 7.59], [-15.8, -3.61, 7.6], [-14.88, -2.07, 7.83], [-14.89, -4.88, 8.42], [-13.43, -2.5, 8.87], [-16.33, -2.5, 8.88], [-2.98, 4.87, 9.01], [-16.4, -0.09, 8.97], [-13.37, -0.09, 8.97], [-2.98, 1.47, 9.31], [-1.47, 2.37, 9.26], [-4.49, 2.37, 9.26], [-14.89, -1.79, 9.68], [-14.89, -4.62, 10.26], [-15.8, -3.07, 10.53], [-13.97, -3.07, 10.53], [-2.98, 5.56, 10.61], [-14.89, -0.21, 10.57], [-14.89, -5.96, 11.34], [-16.39, -0.43, 11.47], [-13.38, -0.43, 11.47], [-2.98, 1.88, 11.52], [-3.9, 4.41, 11.62], [-2.05, 4.41, 11.62], [-5.03, 0.48, 12.89], [-0.93, 0.48, 12.89], [-14.89, -3.58, 12.98], [-13.38, -1.27, 13.04], [-16.39, -1.27, 13.04], [-2.98, 4.25, 13.16], [-14.89, -1.45, 13.89], [-2.98, 5.94, 13.91], [-2.05, 1.35, 13.99], [-3.9, 1.35, 13.99], [-2.98, 2.88, 14.23], [-2.98, 0.07, 14.85], [-1.51, 2.5, 15.23], [-4.45, 2.5, 15.23], [-14.89, -3.23, 15.28], [-13.4, -1.67, 15.45], [-16.37, -1.67, 15.45], [-2.98, 6.49, 15.62], [-4.45, 0.77, 15.66], [-1.51, 0.77, 15.66], [-2.98, 3.19, 16.05], [-2.98, 0.38, 16.67], [-3.9, 1.92, 16.9], [-2.05, 1.92, 16.9], [-14.89, -2.68, 16.99], [-2.98, 4.71, 17.0], [-14.89, -0.99, 17.74], [-13.42, -2.06, 17.86], [-16.36, -2.06, 17.86], [-14.89, -6.35, 17.91], [-15.81, -3.82, 18.01], [-13.96, -3.82, 18.01], [-13.96, -1.15, 19.28], [-15.81, -1.15, 19.28], [-2.98, 1.38, 19.37], [-16.36, -2.9, 19.43], [-13.42, -2.9, 19.43], [-14.89, -3.97, 19.55], [-2.98, 3.47, 20.3], [-14.89, -2.28, 20.29], [-16.94, -0.27, 20.37], [-12.84, -0.26, 20.38], [-14.88, -5.32, 20.63], [-2.98, 5.04, 21.22], [-4.49, 0.88, 21.62], [-1.47, 0.88, 21.61], [-2.98, 1.78, 21.55], [-16.37, -3.27, 21.88], [-4.52, 3.31, 21.85], [-14.89, -1.68, 21.96], [-13.38, -0.83, 22.04], [-16.4, -0.85, 22.03], [-14.88, -5.03, 22.45], [-2.96, 5.34, 23.07], [-0.91, 0.3, 23.27], [-5.06, 0.27, 23.26], [-3.0, 2.26, 23.25], [-14.9, -3.54, 23.53], [-2.98, 3.84, 24.02], [-1.62, 2.84, 24.19], [-4.38, 2.8, 24.17], [-14.91, -1.18, 24.17], [-3.86, 1.11, 24.2], [-2.16, 1.12, 24.23], [-11.06, -4.42, 6.62], [-12.76, -4.42, 6.62], [-11.89, -2.18, 6.77], [-16.26, 0.4, 6.67], [-13.51, 0.41, 6.67], [-8.93, -0.61, 6.91], [-11.91, 0.29, 7.2], [-14.89, 1.0, 7.54], [-11.0, 2.99, 7.59], [-9.84, -3.61, 7.6], [-8.93, -2.07, 7.83], [-11.91, 1.72, 8.42], [-7.48, -2.5, 8.87], [-10.38, -2.5, 8.88], [-11.91, -1.73, 9.01], [-10.45, -0.09, 8.97], [-7.42, -0.09, 8.97], [-11.91, -5.12, 9.31], [-10.4, -4.23, 9.26], [-13.42, -4.23, 9.26], [-8.93, -1.79, 9.68], [-11.91, 1.98, 10.26], [-9.85, -3.07, 10.53], [-8.01, -3.07, 10.53], [-11.91, -1.04, 10.61], [-8.93, -0.21, 10.57], [-11.91, 0.64, 11.34], [-10.44, -0.43, 11.47], [-7.43, -0.43, 11.47], [-11.91, -4.72, 11.52], [-12.84, -2.19, 11.62], [-10.98, -2.19, 11.62], [-13.96, -6.11, 12.89], [-12.84, 0.48, 12.89], [-8.93, -3.58, 12.98], [-7.43, -1.27, 13.04], [-10.44, -1.27, 13.04], [-11.91, -2.34, 13.16], [-8.93, -1.45, 13.89], [-11.91, -0.66, 13.91], [-13.96, 1.35, 13.99], [-12.84, -5.25, 13.99], [-11.91, -3.72, 14.23], [-14.89, 0.07, 14.85], [-10.44, -4.1, 15.23], [-13.38, -4.1, 15.23], [-8.93, -3.23, 15.28], [-7.44, -1.67, 15.45], [-10.42, -1.67, 15.45], [-11.91, -0.11, 15.62], [-13.38, -5.83, 15.66], [-13.42, 0.77, 15.66], [-11.91, -3.41, 16.05], [-14.89, 0.38, 16.67], [-12.84, -4.68, 16.9], [-10.98, -4.68, 16.9], [-8.93, -2.68, 16.99], [-11.91, -1.89, 17.0], [-8.93, -0.99, 17.74], [-7.46, -2.06, 17.86], [-10.4, -2.06, 17.86], [-11.91, 0.25, 17.91], [-9.86, -3.82, 18.01], [-10.98, 2.78, 18.01], [-8.0, -1.15, 19.28], [-9.86, -1.15, 19.28], [-11.91, -5.21, 19.37], [-10.4, -2.9, 19.43], [-7.46, -2.9, 19.43], [-11.91, 2.62, 19.55], [-11.92, -3.11, 20.31], [-8.93, -2.28, 20.29], [-10.99, -0.27, 20.38], [-6.88, -0.27, 20.37], [-11.91, 1.27, 20.62], [-11.92, -1.54, 21.23], [-13.41, -5.71, 21.62], [-13.38, 0.9, 21.61], [-11.91, -4.81, 21.61], [-10.4, -3.25, 21.83], [-13.41, -3.25, 21.89], [-8.94, -1.67, 22.03], [-7.42, -0.85, 22.04], [-10.45, -0.84, 22.05], [-11.9, 1.58, 22.44], [-11.93, -1.22, 23.07], [-12.83, 0.33, 23.28], [-16.93, 0.29, 23.29], [-11.9, -4.28, 23.34], [-8.94, -3.44, 23.48], [-11.95, -2.67, 24.08], [-10.52, -3.64, 24.13], [-13.31, -3.69, 24.23], [-10.41, -1.13, 25.15], [-12.78, -5.4, 24.29], [-13.92, 1.21, 24.3], [-6.06, 2.31, 47.14], [-9.44, 3.21, 45.74], [-7.94, -0.12, 45.65], [-6.79, 3.99, 45.72], [-4.72, -0.66, 44.16], [-6.2, 2.63, 43.71], [-7.87, -0.27, 42.08], [-9.35, 3.03, 42.08], [-5.38, 0.83, 42.08], [-6.13, 2.48, 40.25], [-4.64, -0.82, 40.25], [-9.35, 3.03, 38.41], [-7.87, -0.27, 38.41], [-6.87, 4.13, 38.41], [-4.64, -0.82, 36.58], [-6.13, 2.48, 36.58], [-7.87, -0.27, 34.74], [-9.35, 3.03, 34.74], [-5.38, 0.83, 34.74], [-6.13, 2.48, 32.91], [-4.64, -0.82, 32.91], [-9.3, 3.02, 31.22], [-7.91, -0.23, 31.23], [-6.86, 4.13, 31.19], [-4.76, -0.67, 29.37], [-6.24, 2.58, 29.13], [-7.96, 0.24, 26.99], [-9.32, 3.2, 27.98], [-5.51, 0.73, 27.54], [-4.95, -1.04, 25.84], [-15.98, -2.08, 47.14], [-4.48, 5.4, 45.74], [-2.98, 2.08, 45.65], [-16.72, -0.4, 45.72], [-14.64, -5.06, 44.16], [-16.12, -1.77, 43.71], [-2.9, 1.93, 42.08], [-4.39, 5.23, 42.08], [-15.31, -3.57, 42.08], [-16.05, -1.92, 40.25], [-14.56, -5.21, 40.25], [-4.39, 5.23, 38.41], [-2.9, 1.93, 38.41], [-16.8, -0.27, 38.41], [-14.56, -5.21, 36.58], [-16.05, -1.92, 36.58], [-2.9, 1.93, 34.74], [-4.39, 5.23, 34.74], [-15.31, -3.57, 34.74], [-16.05, -1.92, 32.91], [-14.56, -5.21, 32.91], [-4.42, 5.18, 31.07], [-2.98, 1.97, 31.2], [-16.76, -0.24, 31.05], [-14.89, -5.07, 29.49], [-16.24, -1.82, 28.78], [-3.53, 2.14, 26.87], [-4.73, 5.36, 27.57], [-15.05, -3.57, 27.68], [-14.96, -5.28, 26.01], [-11.02, 0.12, 47.14], [-14.4, 1.01, 45.74], [-12.9, -2.31, 45.65], [-11.76, 1.79, 45.72], [-9.68, -2.86, 44.16], [-11.16, 0.43, 43.71], [-12.83, -2.47, 42.08], [-14.32, 0.83, 42.08], [-10.35, -1.37, 42.08], [-11.09, 0.28, 40.25], [-9.6, -3.02, 40.25], [-14.32, 0.83, 38.41], [-12.83, -2.47, 38.41], [-11.84, 1.93, 38.41], [-9.6, -3.02, 36.58], [-11.09, 0.28, 36.58], [-12.83, -2.47, 34.74], [-14.32, 0.83, 34.74], [-10.35, -1.37, 34.74], [-11.09, 0.28, 32.91], [-9.6, -3.02, 32.91], [-14.33, 0.82, 31.02], [-12.74, -2.42, 31.06], [-11.88, 1.9, 31.01], [-9.43, -2.72, 29.38], [-11.0, 0.33, 29.16], [-12.83, -2.65, 27.13], [-14.59, 0.57, 26.69], [-10.11, -1.52, 27.16], [-9.0, -3.85, 26.25]], "relaxed_positions_A": [[-8.08, 2.18, 6.62], [-9.78, 2.18, 6.62], [-5.93, -2.18, 6.77], [-10.31, 0.4, 6.67], [-7.55, 0.41, 6.67], [-2.98, -0.61, 6.91], [-5.95, 0.29, 7.2], [-8.93, 1.0, 7.54], [-5.04, 2.99, 7.59], [-6.86, 2.99, 7.6], [-5.95, 4.53, 7.83], [-5.96, 1.72, 8.42], [-4.5, 4.09, 8.87], [-7.4, 4.1, 8.88], [-5.95, -1.73, 9.01], [-4.49, -0.09, 8.97], [-1.47, -0.09, 8.97], [-8.93, 1.47, 9.31], [-7.42, 2.37, 9.26], [-10.44, 2.37, 9.26], [-5.95, 4.81, 9.68], [-5.95, 1.98, 10.26], [-6.87, 3.52, 10.53], [-5.03, 3.52, 10.53], [-5.95, -1.04, 10.61], [-2.98, -0.21, 10.57], [-5.95, 0.64, 11.34], [-4.48, -0.43, 11.47], [-1.47, -0.43, 11.47], [-8.93, 1.88, 11.52], [-6.88, -2.19, 11.62], [-5.03, -2.19, 11.62], [-10.98, 0.48, 12.89], [-6.88, 0.48, 12.89], [-5.95, 3.01, 12.98], [-4.45, 5.32, 13.04], [-4.48, -1.27, 13.04], [-5.95, -2.34, 13.16], [-5.95, 5.15, 13.89], [-5.95, -0.66, 13.91], [-8.0, 1.35, 13.99], [-9.86, 1.35, 13.99], [-8.93, 2.88, 14.23], [-8.93, 0.07, 14.85], [-7.46, 2.5, 15.23], [-10.4, 2.5, 15.23], [-5.95, 3.37, 15.28], [-4.47, 4.93, 15.45], [-4.47, -1.67, 15.45], [-5.95, -0.11, 15.62], [-10.4, 0.77, 15.66], [-7.46, 0.77, 15.66], [-8.93, 3.19, 16.05], [-8.93, 0.38, 16.67], [-9.86, 1.92, 16.9], [-8.0, 1.92, 16.9], [-5.95, 3.92, 16.99], [-5.95, -1.89, 17.0], [-2.98, -0.99, 17.74], [-4.48, 4.53, 17.86], [-7.43, 4.53, 17.86], [-5.95, 0.25, 17.91], [-6.88, 2.78, 18.01], [-5.03, 2.78, 18.01], [-5.03, 5.45, 19.28], [-3.9, -1.15, 19.28], [-8.93, 1.38, 19.37], [-7.43, 3.69, 19.43], [-4.48, 3.69, 19.43], [-5.95, 2.62, 19.55], [-8.92, 3.48, 20.31], [-5.95, 4.28, 20.28], [-5.04, -0.27, 20.37], [-0.91, -0.28, 20.37], [-5.97, 1.27, 20.63], [-5.96, -1.54, 21.2], [-10.43, 0.88, 21.64], [-7.44, 0.87, 21.64], [-8.92, 1.76, 21.61], [-7.42, 3.36, 21.94], [-7.44, -3.25, 21.86], [-5.95, 5.02, 21.91], [-4.42, 5.75, 22.02], [-4.51, -0.85, 22.03], [-6.0, 1.5, 22.49], [-5.97, -1.3, 23.02], [-6.91, 0.21, 23.32], [-11.0, 0.27, 23.3], [-8.95, 2.18, 23.44], [-5.98, 2.87, 23.78], [-8.94, 3.81, 23.9], [-7.59, 2.79, 24.28], [-10.4, 2.75, 24.16], [-4.92, 5.1, 24.53], [-9.85, 1.06, 24.4], [-8.14, 0.97, 24.3], [-2.13, 2.18, 6.62], [-3.83, 2.18, 6.62], [-2.95, 4.42, 6.77], [-4.35, 0.4, 6.67], [-1.6, 0.41, 6.67], [-14.89, -0.61, 6.91], [-14.89, -6.31, 7.2], [-2.98, 1.0, 7.54], [-13.98, -3.61, 7.59], [-15.8, -3.61, 7.6], [-14.88, -2.07, 7.83], [-14.89, -4.88, 8.42], [-13.43, -2.5, 8.87], [-16.33, -2.5, 8.88], [-2.98, 4.87, 9.01], [-16.4, -0.09, 8.97], [-13.37, -0.09, 8.97], [-2.98, 1.47, 9.31], [-1.47, 2.37, 9.26], [-4.49, 2.37, 9.26], [-14.89, -1.79, 9.68], [-14.89, -4.62, 10.26], [-15.8, -3.07, 10.53], [-13.97, -3.07, 10.53], [-2.98, 5.56, 10.61], [-14.89, -0.21, 10.57], [-14.89, -5.96, 11.34], [-16.39, -0.43, 11.47], [-13.38, -0.43, 11.47], [-2.98, 1.88, 11.52], [-3.9, 4.41, 11.62], [-2.05, 4.41, 11.62], [-5.03, 0.48, 12.89], [-0.93, 0.48, 12.89], [-14.89, -3.58, 12.98], [-13.38, -1.27, 13.04], [-16.39, -1.27, 13.04], [-2.98, 4.25, 13.16], [-14.89, -1.45, 13.89], [-2.98, 5.94, 13.91], [-2.05, 1.35, 13.99], [-3.9, 1.35, 13.99], [-2.98, 2.88, 14.23], [-2.98, 0.07, 14.85], [-1.51, 2.5, 15.23], [-4.45, 2.5, 15.23], [-14.89, -3.23, 15.28], [-13.4, -1.67, 15.45], [-16.37, -1.67, 15.45], [-2.98, 6.49, 15.62], [-4.45, 0.77, 15.66], [-1.51, 0.77, 15.66], [-2.98, 3.19, 16.05], [-2.98, 0.38, 16.67], [-3.9, 1.92, 16.9], [-2.05, 1.92, 16.9], [-14.89, -2.68, 16.99], [-2.98, 4.71, 17.0], [-14.89, -0.99, 17.74], [-13.42, -2.06, 17.86], [-16.36, -2.06, 17.86], [-14.89, -6.35, 17.91], [-15.81, -3.82, 18.01], [-13.96, -3.82, 18.01], [-13.96, -1.15, 19.28], [-15.81, -1.15, 19.28], [-2.98, 1.38, 19.37], [-16.36, -2.9, 19.43], [-13.42, -2.9, 19.43], [-14.89, -3.97, 19.55], [-2.98, 3.5, 20.31], [-14.89, -2.3, 20.29], [-16.94, -0.28, 20.38], [-12.83, -0.26, 20.38], [-14.89, -5.33, 20.62], [-2.98, 5.04, 21.22], [-4.49, 0.89, 21.63], [-1.48, 0.88, 21.6], [-2.98, 1.77, 21.58], [-16.38, -3.26, 21.91], [-4.51, 3.32, 21.91], [-14.89, -1.66, 21.95], [-13.37, -0.82, 22.04], [-16.4, -0.85, 22.03], [-14.89, -5.06, 22.48], [-2.96, 5.32, 23.05], [-0.92, 0.28, 23.27], [-5.07, 0.25, 23.29], [-3.0, 2.21, 23.29], [-14.91, -3.58, 23.59], [-3.0, 3.83, 24.03], [-1.62, 2.79, 24.24], [-4.34, 2.83, 24.25], [-14.79, -1.21, 24.17], [-3.87, 1.06, 24.25], [-2.18, 1.07, 24.3], [-11.06, -4.42, 6.62], [-12.76, -4.42, 6.62], [-11.89, -2.18, 6.77], [-16.26, 0.4, 6.67], [-13.51, 0.41, 6.67], [-8.93, -0.61, 6.91], [-11.91, 0.29, 7.2], [-14.89, 1.0, 7.54], [-11.0, 2.99, 7.59], [-9.84, -3.61, 7.6], [-8.93, -2.07, 7.83], [-11.91, 1.72, 8.42], [-7.48, -2.5, 8.87], [-10.38, -2.5, 8.88], [-11.91, -1.73, 9.01], [-10.45, -0.09, 8.97], [-7.42, -0.09, 8.97], [-11.91, -5.12, 9.31], [-10.4, -4.23, 9.26], [-13.42, -4.23, 9.26], [-8.93, -1.79, 9.68], [-11.91, 1.98, 10.26], [-9.85, -3.07, 10.53], [-8.01, -3.07, 10.53], [-11.91, -1.04, 10.61], [-8.93, -0.21, 10.57], [-11.91, 0.64, 11.34], [-10.44, -0.43, 11.47], [-7.43, -0.43, 11.47], [-11.91, -4.72, 11.52], [-12.84, -2.19, 11.62], [-10.98, -2.19, 11.62], [-13.96, -6.11, 12.89], [-12.84, 0.48, 12.89], [-8.93, -3.58, 12.98], [-7.43, -1.27, 13.04], [-10.44, -1.27, 13.04], [-11.91, -2.34, 13.16], [-8.93, -1.45, 13.89], [-11.91, -0.66, 13.91], [-13.96, 1.35, 13.99], [-12.84, -5.25, 13.99], [-11.91, -3.72, 14.23], [-14.89, 0.07, 14.85], [-10.44, -4.1, 15.23], [-13.38, -4.1, 15.23], [-8.93, -3.23, 15.28], [-7.44, -1.67, 15.45], [-10.42, -1.67, 15.45], [-11.91, -0.11, 15.62], [-13.38, -5.83, 15.66], [-13.42, 0.77, 15.66], [-11.91, -3.41, 16.05], [-14.89, 0.38, 16.67], [-12.84, -4.68, 16.9], [-10.98, -4.68, 16.9], [-8.93, -2.68, 16.99], [-11.91, -1.89, 17.0], [-8.93, -0.99, 17.74], [-7.46, -2.06, 17.86], [-10.4, -2.06, 17.86], [-11.91, 0.25, 17.91], [-9.86, -3.82, 18.01], [-10.98, 2.78, 18.01], [-8.0, -1.15, 19.28], [-9.86, -1.15, 19.28], [-11.91, -5.21, 19.37], [-10.4, -2.9, 19.43], [-7.46, -2.9, 19.43], [-11.91, 2.62, 19.55], [-11.92, -3.07, 20.3], [-8.93, -2.29, 20.3], [-10.97, -0.27, 20.39], [-6.9, -0.27, 20.38], [-11.9, 1.28, 20.63], [-11.91, -1.53, 21.24], [-13.42, -5.72, 21.63], [-13.38, 0.9, 21.63], [-11.92, -4.85, 21.66], [-10.42, -3.27, 21.84], [-13.41, -3.26, 21.92], [-8.94, -1.74, 22.09], [-7.44, -0.88, 22.04], [-10.43, -0.86, 22.06], [-11.88, 1.56, 22.49], [-11.93, -1.23, 23.07], [-12.82, 0.32, 23.29], [-16.93, 0.27, 23.29], [-11.9, -4.28, 23.38], [-8.94, -3.35, 23.49], [-11.95, -2.67, 24.08], [-10.53, -3.65, 24.16], [-13.31, -3.73, 24.27], [-10.37, -1.18, 25.18], [-12.76, -5.45, 24.32], [-13.92, 1.18, 24.35], [-6.09, 2.3, 47.12], [-9.47, 3.19, 45.72], [-7.97, -0.13, 45.62], [-6.82, 3.98, 45.69], [-4.75, -0.67, 44.13], [-6.23, 2.61, 43.68], [-7.9, -0.28, 42.06], [-9.38, 3.02, 42.06], [-5.41, 0.82, 42.06], [-6.16, 2.47, 40.22], [-4.67, -0.83, 40.22], [-9.38, 3.02, 38.39], [-7.9, -0.28, 38.39], [-6.9, 4.11, 38.39], [-4.67, -0.83, 36.55], [-6.16, 2.47, 36.55], [-7.9, -0.28, 34.72], [-9.38, 3.02, 34.72], [-5.41, 0.82, 34.72], [-6.16, 2.47, 32.88], [-4.67, -0.83, 32.88], [-9.32, 2.99, 31.14], [-7.92, -0.25, 31.13], [-6.9, 4.11, 31.14], [-4.71, -0.67, 29.37], [-6.2, 2.61, 29.06], [-7.94, 0.07, 27.11], [-9.27, 3.2, 27.78], [-5.45, 0.72, 27.54], [-4.87, -0.97, 25.86], [-16.01, -2.1, 47.12], [-4.51, 5.39, 45.72], [-3.01, 2.07, 45.62], [-16.75, -0.42, 45.69], [-14.67, -5.07, 44.13], [-16.15, -1.78, 43.68], [-2.93, 1.92, 42.06], [-4.42, 5.21, 42.06], [-15.34, -3.58, 42.06], [-16.08, -1.93, 40.22], [-14.59, -5.23, 40.22], [-4.42, 5.21, 38.39], [-2.93, 1.92, 38.39], [-16.83, -0.28, 38.39], [-14.59, -5.23, 36.55], [-16.08, -1.93, 36.55], [-2.93, 1.92, 34.72], [-4.42, 5.21, 34.72], [-15.34, -3.58, 34.72], [-16.08, -1.93, 32.88], [-14.59, -5.23, 32.88], [-4.44, 5.15, 31.08], [-2.99, 1.95, 31.17], [-16.78, -0.25, 31.03], [-14.92, -5.11, 29.46], [-16.26, -1.8, 28.82], [-3.29, 2.16, 26.97], [-4.69, 5.34, 27.61], [-15.21, -3.66, 27.63], [-14.92, -5.42, 25.98], [-11.05, 0.1, 47.12], [-14.43, 0.99, 45.72], [-12.93, -2.33, 45.62], [-11.79, 1.78, 45.69], [-9.71, -2.87, 44.13], [-11.19, 0.41, 43.68], [-12.86, -2.48, 42.06], [-14.35, 0.82, 42.06], [-10.38, -1.38, 42.06], [-11.12, 0.27, 40.22], [-9.63, -3.03, 40.22], [-14.35, 0.82, 38.39], [-12.86, -2.48, 38.39], [-11.86, 1.92, 38.39], [-9.63, -3.03, 36.55], [-11.12, 0.27, 36.55], [-12.86, -2.48, 34.72], [-14.35, 0.82, 34.72], [-10.38, -1.38, 34.72], [-11.12, 0.27, 32.88], [-9.63, -3.03, 32.88], [-14.37, 0.82, 31.0], [-12.8, -2.43, 30.98], [-11.9, 1.88, 30.95], [-9.49, -2.75, 29.39], [-11.08, 0.29, 29.1], [-12.87, -2.71, 27.14], [-14.56, 0.53, 26.77], [-10.1, -1.57, 27.2], [-9.08, -3.89, 26.3]], "largest_force_eV_per_A": 0.066}, "notes_on_the_results": {"warnings": ["Alone, the slab of MgB₇ has states deep in its gap, as a face that isn't fully reconstructed does. Its bare levels, the dipole and the work may therefore be far from a real surface's, and so may the line-up where the crystals hardly bond.", "Sr₃BiN's bare levels, and so the dipole, are those of its partly filled plane, and may be far from a real surface's. So may the line-up, where the crystals hardly bond.", "The joined cell has next to no gap in r²SCAN, so the offsets depend on how the states there are filled.", "The joined cell has rearranged, moving an atom of Mg in MgB₇ by 1.7 Å and an atom of Sr in Sr₃BiN by 1.3 Å, and another search could end elsewhere.", "The comparison with measurements had no search of the whole zone, and took every spin–orbit shift from r²SCAN, so it doesn't test how the edges of Sr₃BiN are found here."]}, "run_times": ["structure search with the learned potential PET-MAD and D3 (378 atoms): 1,330 s on 16 vCPUs (AMD EPYC).", "r²SCAN+rVV10 potentials and edges of a bulk crystal in our DFT code, 2 runs (5 to 32 atoms): 5 to 11 s each on 16 vCPUs (AMD EPYC, Intel Xeon).", "HSE06 band edges of a bulk crystal in our DFT code, 2 runs (5 to 32 atoms): 6 to 22 s each on 16 vCPUs (AMD EPYC, Intel Xeon).", "r²SCAN+rVV10 relaxation of a slab in our DFT code, 3 runs (90 to 378 atoms): 242 to 1,992 s each on 16 vCPUs (AMD EPYC, Intel Xeon).", "r²SCAN+rVV10 single point of a slab in our DFT code (378 atoms): 329 s on 60 vCPUs (Intel Xeon).", "r²SCAN+rVV10 single point of a slab in our DFT code, 2 runs (90 to 288 atoms): 145 to 206 s each on 16 vCPUs (AMD EPYC, Intel Xeon).", "HSE06 band edges of MgB₇, at listed points and over the zone, in our DFT code (32 atoms): 12 s on 16 vCPUs (Intel Xeon).", "HSE06 band edges of Sr₃BiN, at listed points and over the zone, in our DFT code (5 atoms): 8 s on 16 vCPUs (AMD EPYC).", "HSE06 band edges of Sr₃BiN over the zone, without and with spin–orbit coupling, each started from r²SCAN, in our DFT code (5 atoms): 65 s on 16 vCPUs (Intel Xeon)."]}